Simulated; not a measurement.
{"material": "C2/c BiO₂(100) on Fm-3m Rb₂Se(110)", "family": "junctions of semiconductors and insulators", "design": {"substrate": "Rb2Se", "film": "BiO2", "fit": 1}, "method": "One abrupt interface between two stoichiometric slabs in vacuum, at 0 K, with the film strained to the substrate. Indices are on the axes of each space group's standard setting. Each crystal was relaxed beforehand in r²SCAN+rVV10 in VASP. The learned potential PET-MAD ranked its faces and endings, and with D3 chose the arrangement, and but for magnetic metals and some other magnets set the film's thinning and inner displacements and each slab's far face, which DFT holds as they are. r²SCAN+rVV10 in our DFT code (PAW, 480 eV, dipole correction) relaxed up to 6 Å on each side of the interface, and the same atoms of each slab alone, for up to three pairs of endings. The values are those of the pair with the highest work of separation less the cost of its two cuts, which is the potential's less what the bare slabs gain in DFT. Band edges are those of the unstrained bulk crystals in HSE06, plus any spin–orbit shift from r²SCAN in VASP, lined up by the atoms' potentials in each slab's middle, and followed to the interface along any field there.", "check_against_measurements": {"summary": "The valence offsets were compared with published measurements on 103 pairs, whatever face was measured, and the conduction offsets on 40, many of them derived from measured gaps. They were 0.91 and 0.93 eV off (root mean square). Half of the valence offsets were within 0.38 eV, but 19 missed by over 1 eV, and the worst by 3.9 eV. Sorted afterwards, those with a face that is said to be made neutral by a partly filled plane, or with a warning of a field, did no better than predicting no change, and those with a gap of over 6 eV were about 1.2 eV off. The work and the dipole are unchecked. About a fifth of the library was added after this comparison: most of its magnets, ordered alloys and semimetals, every crystal of over 24 atoms, and those with Pr, Nd or a noble gas.", "properties": {"valence offset": {"bar": "missed, with a mean error in a change of 0.92 eV, against a bar of 0.35 and 1.76 for predicting no change", "least_change_taken_as_resolved": "0.95 eV"}, "conduction offset": {"bar": "missed, with a mean error in a change of 0.70 eV, against a bar of 0.35 and 1.42 for predicting no change", "least_change_taken_as_resolved": "0.95 eV"}}}, "known_limit": "Our DFT code often warns that a k-mesh, which is shifted off Γ, lacks the crystal's symmetry. For 107 bulk crystals with that warning, the HSE06 gaps were within 0.1 eV of VASP's. Its effect on the slabs is untested.", "warnings": ["Nothing tests how far the two crystals would react in time, or whether this interface could be grown. Other faces, endings or oxygen contents can give very different values."], "caution": "Some of these results are doubtful; see the notes after them.", "substrate": {"formula": "Rb2Se", "space_group": "Fm-3m", "lattice_lengths_A": [7.993, 7.993, 7.993], "face": "(110)", "cells_in_the_ending": 1, "outer_planes_before_relaxing": "Rb₂Se, Rb₂Se at 2.8 Å", "on_the_relaxed_bare_face": "each element's outermost atom lies at a depth of 0.0 Å for Rb and 0.2 Å for Se", "hse06_gap_eV": 2.63, "r2scan_rvv10_gap_without_spin_orbit_coupling_eV": 2.12, "spin_orbit_coupling_included": true, "bare_ionisation_energy_eV": 4.11, "bare_electron_affinity_eV": 1.48}, "film": {"formula": "BiO2", "space_group": "C2/c", "lattice_lengths_A": [12.357, 5.165, 5.562], "face": "(100)", "cells_in_the_ending": 1, "outer_planes_before_relaxing": "Bi, O₂ at 1.1 Å, O₂ at 2.1 Å, Bi₂ at 2.9 Å (the cut goes through a plane of Bi₂, and leaves it partly filled, with Bi)", "on_the_relaxed_bare_face": "each element's outermost atom lies at a depth of 0.0 Å for Bi and 0.4 Å for O", "note": "The lattice lengths are the unstrained crystal's, and the bare levels the strained film's.", "hse06_gap_eV": 2.31, "r2scan_rvv10_gap_without_spin_orbit_coupling_eV": 1.63, "spin_orbit_coupling_included": true, "bare_ionisation_energy_eV": 6.41, "bare_electron_affinity_eV": 4.1}, "fit": "3 cells of BiO₂(100) on 2 of Rb₂Se(110), with [001] along [1-10], in 90.3 Å² and 186 atoms; the film is strained by +3.2% and +1.6% in the plane and −1.4% along its normal", "values": {"valence_offset_eV": -1.86, "conduction_offset_eV": -2.18, "work_of_separation_J_per_m2": 0.77, "shortest_distance_across_A": 2.64, "interface_dipole_eV": 0.45, "alignment": "staggered (type II), with the lower conduction edge in BiO₂ and the higher valence edge in Rb₂Se"}, "standard_errors": {}, "definitions": {"valence_offset_eV": "The film's valence edge less the substrate's.", "conduction_offset_eV": "The film's conduction edge less the substrate's.", "work_of_separation_J_per_m2": "The energy to part the interface into two relaxed slabs, with the film still strained.", "shortest_distance_across_A": "The shortest distance between an atom of the substrate and one of the film.", "interface_dipole_eV": "How far joining raises the film's levels against the substrate's, from where a common vacuum level puts them."}, "search": ["the learned potential PET-MAD, with D3's dispersion, relaxed 32 placings, and has a work of separation of 1.01 J/m² for this one", "Rb₂Se ends, before relaxing and in one cell of its face, in Rb₂Se, Rb₂Se at 2.8 Å", "BiO₂ ends, before relaxing and in one cell of its face, in Bi, O₂ at 1.1 Å, O₂ at 2.1 Å, Bi₂ at 2.9 Å (the cut goes through a plane of Bi₂, and leaves it partly filled, with Bi)"], "other_endings": [], "bonding": "shortest distance across 2.64 Å (Bi–Se, the film's atom first); contacts within 1.17 times their covalent radii and 0.7 Å of both atoms' shortest: Bi–Se 2.2 per nm² at 2.64–2.85 Å, O–Rb 16.6 per nm² at 2.68–3.31 Å", "structure": {"cell_A": [[5.652, 0.0, 0.0], [0.0, 15.985, 0.0], [0.0, 0.0, 56.0]], "symbols": "Rb Rb Se Rb Rb Se Rb Rb Se Rb Rb Se Rb Rb Se Rb Rb Se Rb Rb Se Rb Rb Se Rb Rb Se Rb Rb Se Rb Rb Se Rb Rb Se Rb Rb Se Rb Rb Se Bi O O O O Bi Bi O O O O Bi Bi O O O O Bi Bi O O O O Bi Bi O O O O Bi Bi O O O O Bi Bi O O O O Bi Bi O O O O Bi Bi O O O O Bi Bi O O O O Bi Bi O O O O Bi Bi O O O O Bi Bi O O O O Bi Bi O O O O Bi Bi O O O O Bi Bi O O O O Bi Bi O O O O Bi Bi O O O O Bi Bi O O O O Bi Bi O O O O Bi Bi O O O O Bi Bi O O O O Bi Bi O O O O Bi Bi O O O O Bi", "substrate_atoms": 42, "positions_from_the_learned_potential_A": [[2.82, 1.88, 7.25], [2.82, 6.1, 7.25], [5.64, 15.98, 7.45], [5.65, 5.97, 10.16], [5.65, 2.02, 10.15], [2.82, 4.0, 10.0], [2.83, 2.0, 12.93], [2.83, 5.99, 12.93], [0.0, 0.0, 12.93], [0.0, 5.99, 15.76], [0.0, 2.0, 15.76], [2.83, 4.0, 15.76], [2.83, 2.0, 18.59], [2.83, 5.99, 18.59], [0.0, 0.0, 18.59], [5.63, 5.85, 21.19], [5.64, 2.01, 21.59], [2.8, 4.01, 21.26], [2.9, 3.48, 26.21], [2.75, 5.97, 23.96], [5.54, 15.91, 24.17], [2.82, 9.87, 7.25], [2.82, 14.1, 7.25], [5.64, 7.99, 7.45], [5.65, 13.96, 10.16], [5.65, 10.01, 10.15], [2.82, 11.99, 10.0], [2.83, 9.99, 12.93], [2.83, 13.99, 12.93], [0.0, 7.99, 12.93], [0.0, 13.99, 15.76], [0.0, 9.99, 15.76], [2.83, 11.99, 15.76], [2.83, 9.99, 18.59], [2.83, 13.99, 18.59], [0.0, 7.99, 18.59], [5.64, 13.82, 21.63], [5.64, 9.99, 21.63], [2.81, 11.9, 21.28], [2.83, 9.16, 25.92], [2.85, 14.41, 25.81], [5.57, 7.65, 24.02], [0.58, 3.8, 48.75], [2.47, 4.74, 48.32], [5.44, 0.36, 48.24], [4.76, 3.05, 47.19], [1.67, 2.48, 47.28], [2.99, 4.06, 46.48], [0.12, 1.27, 46.43], [1.33, 5.06, 45.54], [4.09, 0.33, 45.58], [3.43, 3.11, 44.7], [0.6, 2.19, 44.64], [2.51, 1.44, 43.59], [5.36, 3.88, 43.57], [4.42, 2.21, 42.5], [1.58, 3.1, 42.5], [0.95, 0.3, 41.55], [3.77, 5.02, 41.55], [4.93, 1.33, 40.69], [2.1, 3.99, 40.69], [3.25, 2.35, 39.83], [0.42, 2.98, 39.84], [5.43, 0.44, 38.88], [2.61, 4.87, 38.88], [4.5, 4.1, 37.81], [1.7, 1.21, 37.8], [0.76, 4.88, 36.72], [3.58, 0.43, 36.72], [2.94, 2.96, 35.78], [0.11, 2.35, 35.77], [1.27, 3.99, 34.91], [4.09, 1.33, 34.92], [5.24, 5.02, 34.05], [2.41, 0.31, 34.06], [1.77, 3.1, 33.11], [4.6, 2.21, 33.11], [0.84, 1.44, 32.04], [3.69, 3.88, 32.02], [2.77, 2.2, 30.94], [5.62, 3.17, 30.94], [4.96, 0.32, 29.97], [2.15, 4.96, 29.8], [3.26, 1.31, 29.13], [0.43, 3.95, 29.07], [1.5, 2.22, 28.34], [4.41, 2.91, 28.35], [3.66, 0.61, 27.18], [0.6, 4.71, 27.12], [5.62, 1.21, 26.56], [0.58, 9.13, 48.75], [2.47, 10.07, 48.32], [5.44, 5.69, 48.24], [4.76, 8.38, 47.19], [1.67, 7.81, 47.28], [2.99, 9.39, 46.48], [0.12, 6.59, 46.43], [1.33, 10.39, 45.54], [4.09, 5.66, 45.58], [3.43, 8.44, 44.7], [0.6, 7.52, 44.64], [2.51, 6.77, 43.59], [5.36, 9.21, 43.57], [4.42, 7.54, 42.5], [1.58, 8.43, 42.5], [0.95, 5.63, 41.55], [3.77, 10.34, 41.55], [4.93, 6.66, 40.69], [2.1, 9.32, 40.69], [3.25, 7.68, 39.83], [0.42, 8.3, 39.84], [5.43, 5.77, 38.88], [2.61, 10.2, 38.88], [4.5, 9.43, 37.81], [1.7, 6.54, 37.8], [0.76, 10.21, 36.72], [3.58, 5.76, 36.72], [2.94, 8.29, 35.78], [0.11, 7.68, 35.77], [1.27, 9.32, 34.91], [4.09, 6.66, 34.92], [5.24, 10.35, 34.05], [2.41, 5.64, 34.06], [1.77, 8.43, 33.11], [4.6, 7.54, 33.11], [0.84, 6.77, 32.04], [3.69, 9.21, 32.02], [2.77, 7.52, 30.89], [5.6, 8.46, 30.94], [4.99, 5.7, 29.73], [2.14, 10.31, 29.92], [3.22, 6.63, 29.05], [0.43, 9.36, 29.13], [1.54, 7.73, 28.29], [4.48, 8.26, 28.24], [3.54, 6.08, 27.01], [0.71, 10.32, 27.29], [5.61, 6.75, 26.78], [0.58, 14.46, 48.75], [2.47, 15.4, 48.32], [5.44, 11.02, 48.24], [4.76, 13.71, 47.19], [1.67, 13.14, 47.28], [2.99, 14.72, 46.48], [0.12, 11.92, 46.43], [1.33, 15.71, 45.54], [4.09, 10.99, 45.58], [3.43, 13.76, 44.7], [0.6, 12.84, 44.64], [2.51, 12.1, 43.59], [5.36, 14.53, 43.57], [4.42, 12.87, 42.5], [1.58, 13.75, 42.5], [0.95, 10.96, 41.55], [3.77, 15.67, 41.55], [4.93, 11.98, 40.69], [2.1, 14.65, 40.69], [3.25, 13.01, 39.83], [0.42, 13.63, 39.84], [5.43, 11.1, 38.88], [2.61, 15.53, 38.88], [4.5, 14.76, 37.81], [1.7, 11.87, 37.8], [0.76, 15.53, 36.72], [3.58, 11.09, 36.72], [2.94, 13.62, 35.78], [0.11, 13.01, 35.77], [1.27, 14.65, 34.91], [4.09, 11.98, 34.92], [5.24, 15.68, 34.05], [2.41, 10.97, 34.06], [1.77, 13.76, 33.11], [4.6, 12.87, 33.11], [0.84, 12.1, 32.04], [3.69, 14.53, 32.02], [2.75, 12.89, 30.88], [5.58, 13.77, 30.95], [4.92, 10.97, 29.94], [2.21, 15.61, 29.95], [3.23, 11.93, 29.11], [0.48, 14.71, 29.2], [1.5, 12.96, 28.32], [4.54, 13.53, 28.3], [3.67, 11.4, 27.13], [0.75, 15.4, 27.28], [5.63, 12.23, 26.82]], "relaxed_positions_A": [[2.82, 1.88, 7.25], [2.82, 6.1, 7.25], [5.64, 15.98, 7.45], [5.65, 5.97, 10.16], [5.65, 2.02, 10.15], [2.82, 4.0, 10.0], [2.83, 2.0, 12.93], [2.83, 5.99, 12.93], [0.0, 0.0, 12.93], [0.0, 5.99, 15.76], [0.0, 2.0, 15.76], [2.83, 4.0, 15.76], [2.83, 2.0, 18.59], [2.83, 5.99, 18.59], [0.0, 0.0, 18.59], [5.62, 5.84, 21.18], [5.64, 1.97, 21.56], [2.8, 3.98, 21.36], [2.9, 3.48, 26.17], [2.74, 6.01, 23.93], [5.5, 15.81, 24.16], [2.82, 9.87, 7.25], [2.82, 14.1, 7.25], [5.64, 7.99, 7.45], [5.65, 13.96, 10.16], [5.65, 10.01, 10.15], [2.82, 11.99, 10.0], [2.83, 9.99, 12.93], [2.83, 13.99, 12.93], [0.0, 7.99, 12.93], [0.0, 13.99, 15.76], [0.0, 9.99, 15.76], [2.83, 11.99, 15.76], [2.83, 9.99, 18.59], [2.83, 13.99, 18.59], [0.0, 7.99, 18.59], [5.64, 13.88, 21.47], [5.64, 9.99, 21.59], [2.81, 11.95, 21.35], [2.84, 9.14, 25.93], [2.82, 14.38, 25.71], [5.54, 7.69, 24.06], [0.62, 3.8, 48.72], [2.51, 4.74, 48.29], [5.47, 0.36, 48.2], [4.8, 3.05, 47.16], [1.71, 2.48, 47.24], [3.03, 4.06, 46.44], [0.16, 1.27, 46.4], [1.37, 5.06, 45.51], [4.12, 0.33, 45.54], [3.47, 3.11, 44.66], [0.64, 2.19, 44.6], [2.54, 1.44, 43.55], [5.39, 3.88, 43.53], [4.46, 2.21, 42.46], [1.62, 3.1, 42.46], [0.98, 0.3, 41.51], [3.81, 5.02, 41.51], [4.96, 1.33, 40.65], [2.14, 3.99, 40.65], [3.29, 2.35, 39.79], [0.46, 2.98, 39.8], [5.47, 0.44, 38.85], [2.64, 4.87, 38.84], [4.54, 4.1, 37.77], [1.74, 1.21, 37.76], [0.8, 4.88, 36.68], [3.62, 0.43, 36.68], [2.98, 2.96, 35.74], [0.15, 2.35, 35.73], [1.31, 3.99, 34.88], [4.13, 1.33, 34.88], [5.28, 5.02, 34.02], [2.45, 0.31, 34.02], [1.81, 3.1, 33.07], [4.64, 2.21, 33.07], [0.88, 1.44, 32.0], [3.73, 3.88, 31.98], [2.81, 2.19, 30.93], [5.65, 3.16, 30.93], [4.94, 0.3, 29.96], [2.1, 5.0, 29.83], [3.27, 1.32, 29.09], [0.43, 3.94, 29.04], [1.5, 2.22, 28.35], [4.36, 2.97, 28.38], [3.64, 0.6, 27.15], [0.62, 4.71, 27.12], [5.59, 1.14, 26.44], [0.62, 9.13, 48.72], [2.51, 10.07, 48.29], [5.47, 5.69, 48.2], [4.8, 8.38, 47.16], [1.71, 7.81, 47.24], [3.03, 9.39, 46.44], [0.16, 6.59, 46.4], [1.37, 10.39, 45.51], [4.12, 5.66, 45.54], [3.47, 8.44, 44.66], [0.64, 7.52, 44.6], [2.54, 6.77, 43.55], [5.39, 9.21, 43.53], [4.46, 7.54, 42.46], [1.62, 8.43, 42.46], [0.98, 5.63, 41.51], [3.81, 10.34, 41.51], [4.96, 6.66, 40.65], [2.14, 9.32, 40.65], [3.29, 7.68, 39.79], [0.46, 8.31, 39.8], [5.47, 5.77, 38.85], [2.64, 10.2, 38.84], [4.54, 9.43, 37.77], [1.74, 6.54, 37.76], [0.8, 10.21, 36.68], [3.62, 5.76, 36.68], [2.98, 8.29, 35.74], [0.15, 7.68, 35.73], [1.31, 9.32, 34.88], [4.13, 6.66, 34.88], [5.28, 10.35, 34.02], [2.45, 5.64, 34.02], [1.81, 8.43, 33.07], [4.64, 7.54, 33.07], [0.88, 6.77, 32.0], [3.73, 9.21, 31.98], [2.8, 7.53, 30.88], [5.63, 8.46, 30.93], [4.95, 5.65, 29.78], [2.12, 10.34, 29.96], [3.23, 6.62, 29.04], [0.44, 9.37, 29.13], [1.56, 7.74, 28.3], [4.51, 8.25, 28.26], [3.55, 6.09, 27.01], [0.74, 10.35, 27.32], [5.62, 6.76, 26.75], [0.62, 14.46, 48.72], [2.51, 15.4, 48.29], [5.47, 11.02, 48.2], [4.8, 13.71, 47.16], [1.71, 13.14, 47.24], [3.03, 14.72, 46.44], [0.16, 11.92, 46.4], [1.37, 15.71, 45.51], [4.12, 10.99, 45.54], [3.47, 13.76, 44.66], [0.64, 12.84, 44.6], [2.54, 12.1, 43.55], [5.39, 14.53, 43.53], [4.46, 12.87, 42.46], [1.62, 13.75, 42.46], [0.98, 10.96, 41.51], [3.81, 15.67, 41.51], [4.96, 11.98, 40.65], [2.14, 14.65, 40.65], [3.29, 13.01, 39.79], [0.46, 13.63, 39.8], [5.47, 11.1, 38.85], [2.64, 15.53, 38.84], [4.54, 14.76, 37.77], [1.74, 11.87, 37.76], [0.8, 15.53, 36.68], [3.62, 11.09, 36.68], [2.98, 13.62, 35.74], [0.15, 13.01, 35.73], [1.31, 14.65, 34.88], [4.13, 11.98, 34.88], [5.28, 15.68, 34.02], [2.45, 10.97, 34.02], [1.81, 13.76, 33.07], [4.64, 12.87, 33.07], [0.88, 12.1, 32.0], [3.73, 14.53, 31.98], [2.79, 12.89, 30.86], [5.63, 13.78, 30.93], [4.91, 10.95, 29.94], [2.2, 15.64, 29.95], [3.23, 11.92, 29.09], [0.49, 14.73, 29.17], [1.52, 12.97, 28.34], [4.56, 13.49, 28.31], [3.68, 11.38, 27.14], [0.73, 15.35, 27.23], [5.64, 12.24, 26.83]], "largest_force_eV_per_A": 0.026}, "notes_on_the_results": {"warnings": ["The slab of Rb₂Se carries a field, by which its levels are put 0.25 eV higher at the interface than in its middle. The values are less sure for that.", "BiO₂'s bare levels, and so the dipole, are those of its partly filled plane, and may be far from a real surface's. So may the line-up, where the crystals hardly bond.", "The joined cell has rearranged, moving an atom of Rb in Rb₂Se by 2.4 Å, and another search could end elsewhere.", "The crystals have begun to react or mix, and the values include that. These atoms have lost at least half of their shortest bonds to their own crystal, and are bonded to the other: 1 Rb of Rb₂Se (from Se to O)."]}, "run_times": ["structure search with the learned potential PET-MAD and D3 (186 atoms): 524 s on 16 vCPUs (Intel Xeon).", "r²SCAN+rVV10 potentials and edges of a bulk crystal in our DFT code, 2 runs (3 to 12 atoms): 5 to 20 s each on 16 vCPUs (AMD EPYC).", "HSE06 band edges of a bulk crystal in our DFT code, 2 runs (3 to 12 atoms): 5 to 13 s each on 16 vCPUs (AMD EPYC).", "r²SCAN+rVV10 relaxation of a slab in our DFT code, 3 runs (42 to 186 atoms): 26 to 1,010 s each on 16 vCPUs (AMD EPYC, Intel Xeon).", "r²SCAN+rVV10 single point of a slab in our DFT code, 3 runs (42 to 186 atoms): 28 to 318 s each on 16 vCPUs (AMD EPYC, Intel Xeon)."]}